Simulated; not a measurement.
{"material": "P6₃/mmc Tb(10-10) on P-4m2 InGaP₂(001) [zincblende (100)]", "family": "metals on semiconductors and insulators", "design": {"substrate": "InGaP2", "film": "Tb", "fit": 1}, "method": "One abrupt interface between two stoichiometric slabs in vacuum, at 0 K, with the film strained to the substrate. Indices are on the axes of each space group's standard setting. Each crystal was relaxed beforehand in r²SCAN+rVV10 in VASP. The learned potential PET-MAD ranked its faces and endings, and with D3 chose the arrangement, and but for magnetic metals and some other magnets set the film's thinning and inner displacements and each slab's far face, which DFT holds as they are. r²SCAN+rVV10 in our DFT code (PAW, 480 eV, dipole correction) relaxed up to 6 Å on each side of the interface, and the same atoms of each slab alone, for up to three pairs of endings. The values are those of the pair with the highest work of separation less the cost of its two cuts, which is the potential's less what the bare slabs gain in DFT. Band edges are those of the unstrained bulk crystals in HSE06, plus any spin–orbit shift from r²SCAN in VASP, lined up by the atoms' potentials in each slab's middle, and followed to the interface along any field there.", "check_against_measurements": {"summary": "The barriers were compared with published measurements on 249 pairs, whatever face was measured and with a pair's two barriers related by its measured gap, and were 0.45 eV off for electrons and 0.53 for holes (root mean square), with the largest misses on wide gaps. Their differences between two substrates under one metal beat predicting none, though for electrons only narrowly without the gaps of over 5 eV, but those between two metals on one substrate didn't: they were 0.44 eV off against 0.38, though 70% of those measured at 0.2 eV or more had the right sign. The works were compared with those of 62 pairs, mostly from liquid drops on ceramics or glass and then raised by 28% (the median by which the solid metals' calculated surface energies exceed their liquids' measured surface tensions), and were 0.76 J/m² too high on average, most of all on nitrides, SiC and diamond, and their differences were worse than predicting none (1.04 against 0.54 J/m²). The dipole is unchecked. Where two metals' barriers were calculated to differ by 0.65 eV or more, the measured difference was typically a third of that, so a ranking of metals is the calculation's, and may not hold in real contacts. The 25 electron barriers that were calculated at 0.6 eV or less, with 1.5 eV or more for holes, were 0.5 eV too low on average. About a fifth of the library was added after this comparison: most of its magnets, ordered alloys and semimetals, every crystal of over 24 atoms, and those with Pr, Nd or a noble gas. Eleven electron barriers with those metals, seven of them Cr's, were then 0.77 eV off, or 0.43 without Cr on BN, which was 2.2 eV too low. Three more were stopped unfinished.", "properties": {"electron barrier": {"bar": "missed, with an error in a change of substrate of 0.63 eV, against a bar of 0.40 and 1.31 for predicting no change", "least_change_taken_as_resolved": "0.65 eV"}, "hole barrier": {"bar": "missed, with an error in a change of substrate of 0.80 eV, against a bar of 0.40 and 1.71 for predicting no change", "least_change_taken_as_resolved": "0.8 eV"}}, "failed": {"a barrier's change between two metals on one substrate": "an error of 0.44 eV, against a bar of 0.40 and 0.38 for predicting no change", "work of separation": "an error in a change of 1.04 J/m², against a bar of 0.45 and 0.54 for predicting no change"}}, "warnings": ["Under this face, InGaP₂'s ordered cell has planes with unlike shares of In and Ga, where a random alloy's are alike. So its bare levels and the values belong to this ordering and ending, and needn't be the alloy's.", "The 4f electrons of Tb are held in the core, as for a trivalent atom, by pslibrary's PAW files with an added f projector that was set by agreement with VASP.", "InGaP₂ is a small ordered cell, which stands for a crystal whose mixed atoms are usually disordered. Its gap and band edges may differ from a random one's by a few tenths of an eV.", "Nothing tests how far the two crystals would react in time, or whether this interface could be grown. Other faces, endings or oxygen contents can give very different values."], "caution": "Some of these results are doubtful; see the notes after them.", "substrate": {"formula": "InGaP2", "space_group": "P-4m2", "lattice_lengths_A": [3.985, 3.985, 5.709], "face": "(001)", "cells_in_the_ending": 2, "outer_planes_before_relaxing": "Ga, P₂ at 1.3 Å, In₂ at 2.9 Å", "on_the_relaxed_bare_face": "each element's outermost atom lies at a depth of 0.0 Å for Ga, 0.1 Å for P and 1.7 Å for In", "hse06_gap_eV": 1.78, "r2scan_rvv10_gap_without_spin_orbit_coupling_eV": 1.39, "spin_orbit_coupling_included": true, "bare_ionisation_energy_eV": 5.33, "bare_electron_affinity_eV": 3.55}, "film": {"formula": "Tb", "space_group": "P6_3/mmc", "lattice_lengths_A": [3.636, 3.636, 5.632], "face": "(10-10)", "cells_in_the_ending": 1, "outer_planes_before_relaxing": "Tb, Tb at 1.0 Å", "note": "The lattice lengths are the unstrained crystal's, and the bare levels the strained film's.", "bare_work_function_eV": 3.37}, "fit": "3 cells of Tb(10-10) on 4 of InGaP₂(001), with [0001] along [110], in 63.5 Å² and 88 atoms; the film is strained by +3.3% and +0.1% in the plane and −1.1% along its normal", "values": {"electron_barrier_eV": 0.99, "hole_barrier_eV": 0.79, "work_of_separation_J_per_m2": 2.66, "shortest_distance_across_A": 2.69, "interface_dipole_eV": -1.17}, "standard_errors": {}, "definitions": {"electron_barrier_eV": "The substrate's conduction edge less the Fermi level.", "hole_barrier_eV": "The Fermi level less the substrate's valence edge.", "work_of_separation_J_per_m2": "The energy to part the interface into two relaxed slabs, with the film still strained.", "shortest_distance_across_A": "The shortest distance between an atom of the substrate and one of the film.", "interface_dipole_eV": "How far joining raises the film's levels against the substrate's, from where a common vacuum level puts them."}, "search": ["the learned potential PET-MAD, with D3's dispersion, relaxed 32 placings of 2 pairs of endings, and has a work of separation of 2.69 J/m² for this one", "InGaP₂(001) is made neutral by a partly filled outer plane, and ends, before relaxing and in 2 cells of its face, in Ga, P₂ at 1.3 Å, In₂ at 2.9 Å", "Tb ends, before relaxing and in one cell of its face, in Tb, Tb at 1.0 Å", "InGaP₂'s indices are on its ordered cell's axes, and its (001) is the (100) face of its parent zincblende", "the potential has no spin, and was given Y in place of Tb"], "other_endings": ["in the same DFT with InGaP₂ ending in In, P₂ at 1.5 Å, Ga₂ at 2.9 Å, which ranks 0.33 J/m² behind: electron barrier 0.96 eV, hole barrier 0.82 eV, dipole −0.69 eV and work of separation 2.40 J/m², with a bare ionisation energy of 4.88 eV for InGaP₂ and Tb–P nearest across (its joined cell's furthest atom, of In, moved 0.56 Å)"], "bonding": "shortest distance across 2.69 Å (Tb–P, the film's atom first); contacts within 1.17 times their covalent radii and 0.7 Å of both atoms' shortest: Tb–P 18.9 per nm² at 2.69–3.43 Å, Tb–Ga 9.4 per nm² at 2.80–3.13 Å, Tb–In 3.1 per nm² at 3.18–3.51 Å", "structure": {"cell_A": [[3.985, 3.985, 0.0], [-7.969, 7.969, 0.0], [0.0, 0.0, 46.08]], "symbols": "Ga P P In In P P Ga Ga P P In In P P Ga Ga P P In In P P Ga Ga P P In In P P Ga Ga P P In In P P Ga Ga P P In In P P Ga Ga P P In In P P Ga Ga P P In In P P Ga Tb Tb Tb Tb Tb Tb Tb Tb Tb Tb Tb Tb Tb Tb Tb Tb Tb Tb Tb Tb Tb Tb Tb Tb", "substrate_atoms": 64, "positions_from_the_learned_potential_A": [[-1.99, 5.98, 6.55], [1.99, 4.18, 6.63], [-1.99, 3.79, 6.63], [-3.99, 11.95, 8.27], [-0.0, 3.98, 8.28], [0.0, 5.97, 9.83], [-0.0, 1.99, 9.83], [-1.99, 5.98, 11.13], [-1.99, 1.99, 11.13], [1.99, 3.98, 12.44], [-1.99, 3.98, 12.44], [0.0, 0.0, 13.99], [0.0, 3.98, 13.99], [0.0, 5.98, 15.53], [0.0, 1.99, 15.53], [-1.99, 5.98, 16.84], [-1.99, 1.99, 16.84], [1.99, 3.98, 18.15], [-1.99, 3.98, 18.15], [0.0, 0.0, 19.69], [0.0, 3.98, 19.69], [0.0, 5.98, 21.24], [0.0, 1.99, 21.24], [-1.99, 5.98, 22.55], [-1.99, 1.99, 22.55], [2.09, 4.0, 23.8], [-2.02, 3.97, 23.81], [-0.03, 0.51, 25.49], [0.05, 3.46, 25.13], [-0.37, 5.48, 26.67], [-0.93, 1.41, 28.33], [1.02, 6.82, 28.02], [-5.98, 9.96, 6.55], [-1.99, 8.16, 6.63], [-5.98, 7.78, 6.63], [-0.0, 7.97, 8.27], [-3.99, 7.97, 8.28], [-3.98, 9.96, 9.83], [-3.99, 5.97, 9.83], [1.99, 1.99, 11.13], [-5.98, 5.98, 11.13], [-1.99, 7.97, 12.44], [-5.98, 7.97, 12.44], [-3.98, 3.98, 13.99], [-3.98, 7.97, 13.99], [-3.98, 9.96, 15.53], [-3.98, 5.98, 15.53], [1.99, 1.99, 16.84], [-5.98, 5.98, 16.84], [-1.99, 7.97, 18.15], [-5.98, 7.97, 18.15], [-3.98, 3.98, 19.69], [-3.98, 7.97, 19.69], [-3.98, 9.96, 21.24], [-3.98, 5.98, 21.24], [1.99, 1.99, 22.55], [-5.98, 5.98, 22.55], [-1.99, 7.98, 23.93], [-6.01, 7.98, 23.89], [0.07, 7.89, 25.47], [-4.03, 8.1, 25.46], [-4.38, 10.27, 26.97], [-4.04, 6.02, 27.11], [-2.23, 10.01, 28.01], [-0.96, 1.07, 39.53], [-5.61, 9.7, 38.52], [-2.29, 2.39, 36.53], [1.03, 3.06, 35.52], [-0.92, 1.03, 33.48], [-5.67, 9.73, 32.23], [-2.07, 2.34, 30.61], [1.09, 3.38, 28.21], [-3.61, 3.72, 39.53], [-0.3, 4.39, 38.52], [-4.94, 5.05, 36.53], [-1.62, 5.71, 35.52], [-3.63, 3.75, 33.44], [-0.27, 4.45, 32.41], [-0.89, 8.8, 30.19], [-1.8, 5.61, 28.95], [-6.27, 6.38, 39.53], [-2.95, 7.04, 38.52], [-7.6, 7.71, 36.53], [-4.28, 8.37, 35.52], [-6.29, 6.36, 33.27], [-2.98, 6.99, 32.25], [-7.62, 7.63, 30.04], [-4.3, 8.22, 28.96]], "relaxed_positions_A": [[-1.99, 5.98, 6.55], [1.99, 4.18, 6.63], [-1.99, 3.79, 6.63], [-3.99, 11.95, 8.27], [-0.0, 3.98, 8.28], [0.0, 5.97, 9.83], [-0.0, 1.99, 9.83], [-1.99, 5.98, 11.13], [-1.99, 1.99, 11.13], [1.99, 3.98, 12.44], [-1.99, 3.98, 12.44], [0.0, 0.0, 13.99], [0.0, 3.98, 13.99], [0.0, 5.98, 15.53], [0.0, 1.99, 15.53], [-1.99, 5.98, 16.84], [-1.99, 1.99, 16.84], [1.99, 3.98, 18.15], [-1.99, 3.98, 18.15], [0.0, 0.0, 19.69], [0.0, 3.98, 19.69], [0.0, 5.98, 21.24], [0.0, 1.99, 21.24], [-1.99, 5.98, 22.55], [-1.99, 1.99, 22.55], [2.08, 4.01, 23.83], [-2.03, 3.98, 23.81], [-0.04, 0.51, 25.58], [0.01, 3.52, 25.19], [-0.09, 5.67, 26.69], [-0.75, 1.12, 28.39], [1.46, 6.8, 28.0], [-5.98, 9.96, 6.55], [-1.99, 8.16, 6.63], [-5.98, 7.78, 6.63], [-0.0, 7.97, 8.27], [-3.99, 7.97, 8.28], [-3.98, 9.96, 9.83], [-3.99, 5.97, 9.83], [1.99, 1.99, 11.13], [-5.98, 5.98, 11.13], [-1.99, 7.97, 12.44], [-5.98, 7.97, 12.44], [-3.98, 3.98, 13.99], [-3.98, 7.97, 13.99], [-3.98, 9.96, 15.53], [-3.98, 5.98, 15.53], [1.99, 1.99, 16.84], [-5.98, 5.98, 16.84], [-1.99, 7.97, 18.15], [-5.98, 7.97, 18.15], [-3.98, 3.98, 19.69], [-3.98, 7.97, 19.69], [-3.98, 9.96, 21.24], [-3.98, 5.98, 21.24], [1.99, 1.99, 22.55], [-5.98, 5.98, 22.55], [-2.05, 7.97, 23.89], [-6.05, 7.97, 23.91], [-0.02, 7.89, 25.37], [-4.06, 7.99, 25.46], [-4.33, 10.11, 26.98], [-3.97, 5.88, 27.08], [-2.17, 9.68, 27.96], [-1.02, 1.07, 39.43], [-5.67, 9.71, 38.42], [-2.35, 2.4, 36.43], [0.97, 3.06, 35.42], [-0.95, 0.98, 33.47], [-5.81, 9.66, 32.17], [-1.74, 2.33, 30.64], [1.17, 3.18, 28.12], [-3.67, 3.73, 39.43], [-0.36, 4.4, 38.42], [-5.0, 5.06, 36.43], [-1.68, 5.72, 35.42], [-3.6, 3.74, 33.35], [-0.24, 4.58, 32.39], [-0.77, 8.74, 30.22], [-1.66, 5.61, 28.92], [-6.33, 6.39, 39.43], [-3.01, 7.05, 38.42], [-7.66, 7.71, 36.43], [-4.34, 8.38, 35.42], [-6.31, 6.32, 33.23], [-3.01, 7.04, 32.22], [-7.6, 7.28, 30.03], [-4.34, 8.05, 28.96]], "largest_force_eV_per_A": 0.057}, "notes_on_the_results": {"known_limit": "Against measurements of liquid metals on crystals with a gap, this method's works of separation did worse than predicting no change. They are those of ideal, clean faces, and can be many times the measured ones, above all on diamond, SiC and nitrides. Where our DFT code holds a lanthanide's 4f shell in the core, it uses pslibrary's PAW files with an added f projector. That projector was set by agreement with VASP, so a repeat in VASP isn't wholly independent. ", "warnings": ["InGaP₂'s bare levels, and so the dipole, are those of its partly filled plane, and may be far from a real surface's. So may the line-up, where the crystals hardly bond.", "The joined cell has rearranged, moving an atom of P in InGaP₂ by 1.8 Å, and another search could end elsewhere."]}, "run_times": ["structure search with the learned potential PET-MAD and D3 (88 atoms): 202 s on 16 vCPUs (AMD EPYC).", "r²SCAN+rVV10 potentials and edges of a bulk crystal in our DFT code (4 atoms): 5 s on 16 vCPUs (AMD EPYC).", "HSE06 band edges of a bulk crystal in our DFT code (4 atoms): 8 s on 16 vCPUs (AMD EPYC).", "r²SCAN+rVV10 relaxation of a slab in our DFT code, 5 runs (24 to 88 atoms): 30 to 278 s each on 16 vCPUs (AMD EPYC).", "r²SCAN+rVV10 single point of a slab in our DFT code, 5 runs (24 to 88 atoms): 49 to 278 s each on 16 vCPUs (AMD EPYC)."]}